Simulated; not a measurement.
{"formula": "Gd3ScO6", "space_group": "R-3", "property": "infrared spectrum", "method": {"name": "PBEsol, from the harmonic vibrations at Γ and the Born charges", "program": "dft", "known_error": "In our tests of r²SCAN on 200 measured infrared and Raman lines of 41 crystals, half of the frequencies were within 1.6% and nine in ten within 7%, soft ones worst, but no intensity was compared with a measurement; none of those tests was in PBEsol."}, "notes": ["By symmetry, the optical modes are 9Ag + 9Eg, seen in Raman spectra alone; and 10Au + 10Eu, seen in infrared spectra alone.", "The lines are at their harmonic, transverse frequencies. Stability away from Γ wasn't calculated. Only some are described one by one, mostly the strongest. Intensities are areas, averaged over directions and for a mole of the formula as it's written. A relative one has the largest as 100, and is null where symmetry forbids the line. Brackets give the direction of the field that is absorbed. Only the main shares of the kinetic energy are given. A line with no motion named may still stretch bonds.", "The remaining notes are on the crystal's structure and ground state.", "The gap in r²SCAN is typically 20 to 30% too narrow, by our tests.", "r²SCAN can choose the wrong magnetic order, or give one to a crystal that really has none."], "values": {"infrared_active_lines": 20, "strongest_line_cm-1": 313, "its_intensity_km_per_mol": 2537, "total_intensity_km_per_mol": 9264, "highest_polar_longitudinal_frequency_cm-1": 606, "lines": [{"frequency_cm-1": 81, "symmetry": "Eu (⊥ c)", "relative_intensity": 0, "raman_active": false, "kinetic_energy": "Gd 85%"}, {"frequency_cm-1": 249, "symmetry": "Au (∥ c)", "relative_intensity": 18, "raman_active": false, "kinetic_energy": "O 69%, Gd 25%"}, {"frequency_cm-1": 251, "symmetry": "Eu (⊥ c)", "relative_intensity": 34, "raman_active": false, "kinetic_energy": "O 54%, Sc 27%, Gd 19%"}, {"frequency_cm-1": 288, "symmetry": "Eu (⊥ c)", "relative_intensity": 27, "raman_active": false, "kinetic_energy": "O 78%"}, {"frequency_cm-1": 313, "symmetry": "Eu (⊥ c)", "relative_intensity": 100, "raman_active": false, "kinetic_energy": "O 55%, Sc 41%", "motion": "stretches Sc–O"}, {"frequency_cm-1": 331, "symmetry": "Au (∥ c)", "relative_intensity": 16, "raman_active": false, "kinetic_energy": "O 81%", "motion": "stretches Gd–O"}, {"frequency_cm-1": 344, "symmetry": "Au (∥ c)", "relative_intensity": 34, "raman_active": false, "kinetic_energy": "O 73%, Sc 25%", "motion": "stretches Gd–O"}, {"frequency_cm-1": 370, "symmetry": "Au (∥ c)", "relative_intensity": 26, "raman_active": false, "kinetic_energy": "O 83%", "motion": "stretches Sc–O and Gd–O"}, {"frequency_cm-1": 380, "symmetry": "Eu (⊥ c)", "relative_intensity": 67, "raman_active": false, "kinetic_energy": "O 78%, Sc 21%", "motion": "stretches Gd–O"}, {"frequency_cm-1": 607, "symmetry": "Ag", "relative_intensity": null, "raman_active": true, "kinetic_energy": "O 99%"}], "all_absorbing_lines_cm-1": [81, 95, 131, 147, 218, 249, 251, 258, 288, 313, 323, 331, 344, 347, 370, 380, 431, 449, 522, 551], "their_relative_intensities": [0, 0, 0, 0, 2, 18, 34, 6, 27, 100, 9, 16, 34, 4, 26, 67, 5, 7, 6, 4]}, "structure": {"cell": {"a": 9.583, "c": 11.068}, "sites": [["Gd", "18f", 0.0409, 0.267, 0.2056], ["Sc", "3a", 0, 0, 0], ["Sc", "3b", 0, 0, 0.5], ["O", "18f", 0.0276, 0.1845, 0.8814], ["O", "18f", 0.0281, 0.2074, 0.404]], "relaxed_in": "r²SCAN", "starting_structure": "a guess, made by putting other elements into another crystal's structure, and relaxing or resizing it with learned potentials"}, "ground_state": {"method": "r²SCAN", "program": "dft", "energy_above_hull_meV_per_atom": 0, "magnetic_order": "antiferromagnetic"}, "notes_on_the_results": {"notes": ["Perturbation theory here doesn't take r²SCAN with spin, so the crystal was relaxed again in PBEsol. These results are for that crystal, and the structure that is given is the one from which it began. The new cell is 2.1% smaller, and its gap on the k-mesh is 3.54 eV.", "The Born charges, as means over directions and each element's atoms, are 3.80 for Gd, 3.93 for Sc and −2.55 for O."]}, "run_times": {"this_property": ["PBEsol single point (20 atoms, 32 k-points, spin-polarised): 11 s on 4 vCPUs (AMD EPYC).", "PBEsol single point (20 atoms, 128 k-points, spin-polarised): 18 s on 16 vCPUs (AMD EPYC).", "PBEsol relaxation (20 atoms, 32 k-points, spin-polarised, 6 steps): 86 s on 16 vCPUs (Intel Xeon).", "PBEsol single point with band energies, 3 runs (20 atoms, 128 k-points, spin-polarised): from 18 s (bands at 10 k-points) to 57 s (bands at 55 k-points) on 16 vCPUs, summing to 1.8 min.", "PBEsol DFPT Γ-point phonons, permittivity and Born charges with their ground state (20 atoms, 54 k-points, spin-polarised): 16 min on 16 vCPUs (AMD EPYC).", "Together these used 5.2 vCPU-hours."]}}